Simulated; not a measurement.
{"formula": "CrNp8S17", "space_group": "C2/m", "property": "Bader charges", "method": {"name": "r²SCAN, with Bader's analysis of the density", "program": "our DFT code", "known_error": "In our tests on over 100 crystals, our DFT code's and VASP's mean charges of an element differed by 0.01 e in the median, and by about 0.3 e at most, in perchlorates, where our DFT code's match a calculation with all the electrons."}, "notes": ["Sites are numbered by element in the order of the structure's list, and are given only where an element's atoms differ by 0.05 e or more.", "A Bader charge is not an oxidation state: in a salt it's usually smaller, and in an alloy it also counts how the atoms share the space.", "Our own script averages the atoms' charges, and gives any maximum of the density on a bond between two like atoms of a non-metal or metalloid to those atoms.", "Electrons between the atoms, as in an electride, count as an atom's unless the density has a maximum there.", "The values leave out spin–orbit coupling.", "The remaining notes are on the crystal's structure and ground state.", "A partly filled 5f shell has several states in r²SCAN, and a calculation can end in one that is up to 0.1 eV per atom above the lowest, with another gap and another ranking of the magnetic orders.", "The ground state's moments on neptunium are the spins alone, without the orbital moments that spin–orbit coupling brings. The real moments on neptunium, and their order, may be quite different, or they may vanish.", "r²SCAN puts the filled 5f levels of neptunium too high and the empty ones too low, which can close a gap, and then makes its magnetic order unreliable.", "r²SCAN can give a metal moments that are too large, or that the real one lacks, and can choose the wrong order."], "caution": "The crystal's structure or ground state is in some doubt; see the notes after the results.", "values": {"mean_charges_e": {"Cr": 1.42, "Np": 2.04, "S": -1.05}, "charges_of_unlike_sites_e": {"S1": -1.02, "S2": -1.0, "S3": -1.08, "S4": -1.06, "S5": -1.06, "S6": -1.05, "S7": -1.03}, "mean_basin_volumes_Å3": {"Cr": 9.6, "Np": 18.7, "S": 24.4}}, "structure": {"cell": {"a": 13.305, "b": 8.459, "c": 10.419, "beta": 101.45}, "sites": [["Cr", "2a", 0, 0, 0], ["Np", "4i", 0.2105, 0, 0.4563], ["Np", "4i", 0.3201, 0, 0.975], ["Np", "8j", 0.0587, 0.2435, 0.7066], ["S", "2c", 0, 0, 0.5], ["S", "4i", 0.0579, 0, 0.2273], ["S", "4i", 0.2099, 0, 0.7192], ["S", "4i", 0.3047, 0, 0.245], ["S", "4i", 0.4781, 0, 0.8279], ["S", "8j", 0.1276, 0.3011, 0.4679], ["S", "8j", 0.1315, 0.1873, 0.9696]], "relaxed_in": "r²SCAN", "starting_structure": "a guess, made by putting other elements into another crystal's structure, and relaxing or resizing it with learned potentials"}, "ground_state": {"method": "r²SCAN", "program": "our DFT code", "energy_above_hull_meV_per_atom": 2, "magnetic_order": "ferromagnetic", "kind_of_order_is_decided_in_this_method": false}, "notes_on_the_results": {"notes": ["The remaining notes are on the crystal's structure and ground state.", "The magnetic order is undecided, since the lowest states are too close to rank with confidence.", "The ground state's bands, in r²SCAN, touch or overlap only slightly, and that functional can close a real gap."]}, "run_times": {"this_property": ["Our DFT code, r²SCAN single point with Bader charges (26 atoms, 180 k-points, spin-polarised): 15 min on 32 vCPUs (Intel Xeon)."]}}